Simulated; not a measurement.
{"formula": "AgInW2O8", "space_group": "C2/c", "property": "orbital make-up of the electronic states", "method": {"name": "r²SCAN, with Löwdin's projections of the states", "program": "our DFT code", "known_error": "In our tests on 61 crystals, our DFT code and VASP agreed within 0.05 eV on a centre and 1 point on a share nine times in ten, but another choice of orbitals often changes a share by 10 to 60% of itself, and typically moves a centre by 0.1 eV, or by 0.3 for an early metal's d and 0.7 for a metal's p."}, "notes": ["Our DFT code projects the states on free atoms' orbitals, made orthogonal by Löwdin's method, and our own script averages over energy, so counts and shares are approximate.", "A shell's centre is the mean energy of the middle 80% of its filled states, over all its element's atoms, and its marks are the means around their 10% and 90% points. Its count includes its share of the bonds, so a formally empty shell has one too.", "What a shell has below the lowest energy that is counted, as in the 2s bands of N, O and F, is left out, so its count can be short.", "Energies are from the valence-band top, and states are counted down to −12 eV, or −17 for In 5s. A shell may have gaps between its marks, so its centre is a mean and needn't be a level. Weight in a distant band can pull a mark far out, and the centre too.", "The shares of the highest filled and the lowest empty state are means over any states that are degenerate with them. Those within 0.3 eV can differ, since a flatter band nearby can outweigh that state.", "The rest of the states lies in shells that aren't named, such as most elements' outer s, or in no orbital, as between the atoms. Most metals' empty p shells aren't projected on, so their neighbours' counts and shares take in part of that weight.", "These states are calculated without spin–orbit coupling, which would split In 5p and W 5d.", "The remaining notes are on the crystal's structure and ground state.", "r²SCAN puts Cu's and Ag's filled d levels too high, so such a compound's gap is typically 0.8 to 1.5 eV too narrow, and can close."], "values": {"filled_shells": {"Ag 4d": {"electrons_per_atom": 9.9, "centre_eV": -1.27, "lower_mark_eV": -3.5, "upper_mark_eV": -0.3}, "In 5s": {"electrons_per_atom": 0.5, "centre_eV": -6.69, "lower_mark_eV": -7.5, "upper_mark_eV": -3.7}, "In 5p": {"electrons_per_atom": 0.7, "centre_eV": -5.2, "lower_mark_eV": -6.6, "upper_mark_eV": -2.8}, "W 5d": {"electrons_per_atom": 3.0, "centre_eV": -5.28, "lower_mark_eV": -6.8, "upper_mark_eV": -2.8}, "O 2p": {"electrons_per_atom": 4.8, "centre_eV": -3.71, "lower_mark_eV": -6.3, "upper_mark_eV": -1.7}}, "shares_within_0.3_eV_of_the_valence_band_top_percent": {"Ag 4d": 62, "O 2p": 32, "W 5d": 3, "the rest": 3}, "shares_within_0.3_eV_of_the_conduction_band_bottom_percent": {"W 5d": 64, "O 2p": 19, "In 5s": 8, "In 5p": 1, "Ag 4d": 1, "the rest": 7}, "shares_of_the_highest_filled_state_percent": {"Ag 4d": 59, "O 2p": 37, "W 5d": 1, "the rest": 2}, "shares_of_the_lowest_empty_state_percent": {"W 5d": 66, "O 2p": 16, "In 5s": 10, "In 5p": 1, "the rest": 7}}, "structure": {"cell": {"a": 10.026, "b": 11.815, "c": 5.061, "beta": 90.82}, "sites": [["Ag", "4e", 0, 0.1438, 0.25], ["In", "4e", 0, 0.667, 0.25], ["W", "8f", 0.2455, 0.4113, 0.2579], ["O", "8f", 0.1208, 0.3241, 0.1016], ["O", "8f", 0.1352, 0.1914, 0.6336], ["O", "8f", 0.14, 0.4428, 0.5694], ["O", "8f", 0.1594, 0.0412, 0.0385]], "relaxed_in": "r²SCAN", "starting_structure": "a guess, made by putting other elements into another crystal's structure, and relaxing or resizing it with learned potentials"}, "ground_state": {"method": "r²SCAN", "program": "our DFT code", "energy_above_hull_meV_per_atom": 0, "magnetic_order": "none"}, "run_times": {"this_property": ["Our DFT code, r²SCAN single point with density of states (24 atoms, 80 k-points, 704-point k-mesh for the density of states): 46 s on 16 vCPUs (AMD EPYC)."]}}